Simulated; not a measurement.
{"series": "The cleavage of wurtzite GaN on (1 0 -1 0), with guests between sites, 1 in 4 cells", "what_changes": "the guest", "about": "These values are gathered from the members' own records, and the series may have further members that aren't given here. A pair of members is compared in the methods that have both. The methods disagree on it if two put it in opposite orders, each by more than any stated margin, and it's otherwise too close to tell if one is within that margin. Signs are counted likewise. A percentage is null where the mean size is within the margin. Agreement between methods doesn't show that they're right.", "quantities": [{"quantity": "the change in the relaxed work of separation, in eV for each guest", "methods_and_checks": ["The work of separation is the energy to part the crystal at a cut, per unit area, and so is the sum of the two new faces' energies. The rigid one moves the two sides apart with no atom relaxed, and the traction is its slope with the opening. The relaxed work's change for each guest is the guest's energy on the new face less that in the crystal, which is the segregation energy in Rice and Wang's theory of embrittlement. A negative one weakens the crystal. The number of guests is fixed, as in a fast fracture, and every cell is neutral. r²SCAN relaxed a member in VASP 6.6.1 (a patched build), and any other functional is a single point on its structures, strained to its own lattice but for HSE06 and r²SCAN+rVV10. Values of this sort haven't been checked against measurements."], "members": [{"member": "H", "note": "From either of two starts, a single point for PBEsol's value kept under half the moments of the state that it repeats, so it may be another magnetic state's.", "r2SCAN": -3.58, "PBEsol": -3.22, "r2SCAN+rVV10": -3.62, "HSE06": -3.77}, {"member": "Li", "note": "From either of two starts, a single point for PBEsol's value kept under half the moments of the state that it repeats, so it may be another magnetic state's.", "r2SCAN": -2.9, "PBEsol": -2.4, "r2SCAN+rVV10": -2.89, "HSE06": -3.01}, {"member": "N", "note": "On the face the guest has paired with one of the host's N atoms at 1.10 Å, as in a molecule, so the change in the relaxed work includes that reaction.", "r2SCAN": -2.85, "PBEsol": -2.57, "r2SCAN+rVV10": -2.75, "HSE06": -2.97}, {"member": "O", "r2SCAN": -2.14, "PBEsol": -2.09, "r2SCAN+rVV10": -2.12, "HSE06": -2.19}, {"member": "F", "r2SCAN": -4.16, "PBEsol": -3.65, "r2SCAN+rVV10": -4.06, "HSE06": -4.83}, {"member": "Fe", "note": "HSE06 gave no result with the guests. Our computing time ended before its runs did. On the face the guest has taken the site of one of the host's Ga atoms, and pushed that out, so the change in the relaxed work includes that exchange.", "r2SCAN": -5.19, "PBEsol": -4.01, "r2SCAN+rVV10": -5.08}, {"member": "Ni", "r2SCAN": -2.58, "PBEsol": -2.03, "r2SCAN+rVV10": -2.47, "HSE06": -3.02}, {"member": "Cu", "note": "From either of two starts, a single point for PBEsol's value kept under half the moments of the state that it repeats, so it may be another magnetic state's.", "r2SCAN": -4.25, "PBEsol": -3.54, "r2SCAN+rVV10": -4.14, "HSE06": -4.6}], "agreement": {"margin": 0.03, "all methods": {"on_each_member's_sign": {"agree": 8, "disagree": 0}, "on_each_pair's_order": {"agree": 23, "disagree": 4, "too_close_to_tell": 1}}, "PBEsol against r2SCAN": {"on_each_member's_sign": {"agree": 8, "disagree": 0}, "on_each_pair's_order": {"agree": 25, "disagree": 3}, "mean_difference": 0.518, "mean_absolute_difference_as_percent_of_the_mean_size": 15.0, "mean_absolute_difference_in_changes_between_members_as_percent_of_their_mean_size": 31.0}, "r2SCAN+rVV10 against r2SCAN": {"on_each_member's_sign": {"agree": 8, "disagree": 0}, "on_each_pair's_order": {"agree": 28, "disagree": 0}, "mean_difference": 0.065, "mean_absolute_difference_as_percent_of_the_mean_size": 2.2, "mean_absolute_difference_in_changes_between_members_as_percent_of_their_mean_size": 5.3}, "HSE06 against r2SCAN": {"on_each_member's_sign": {"agree": 7, "disagree": 0}, "on_each_pair's_order": {"agree": 18, "disagree": 2, "too_close_to_tell": 1}, "mean_difference": -0.276, "mean_absolute_difference_as_percent_of_the_mean_size": 8.6, "mean_absolute_difference_in_changes_between_members_as_percent_of_their_mean_size": 26.9}}}, {"quantity": "the change in the peak of the rigid traction, in per cent", "methods_and_checks": ["The work of separation is the energy to part the crystal at a cut, per unit area, and so is the sum of the two new faces' energies. The rigid one moves the two sides apart with no atom relaxed, and the traction is its slope with the opening. The relaxed work's change for each guest is the guest's energy on the new face less that in the crystal, which is the segregation energy in Rice and Wang's theory of embrittlement. A negative one weakens the crystal. The number of guests is fixed, as in a fast fracture, and every cell is neutral. r²SCAN relaxed a member in VASP 6.6.1 (a patched build), and any other functional is a single point on its structures, strained to its own lattice but for HSE06 and r²SCAN+rVV10. Values of this sort haven't been checked against measurements."], "members": [{"member": "H", "note": "From either of two starts, a single point for PBEsol's value kept under half the moments of the state that it repeats, so it may be another magnetic state's.", "r2SCAN": -13.5, "PBEsol": -13.8, "r2SCAN+rVV10": -13.1}, {"member": "Li", "note": "From either of two starts, a single point for PBEsol's value kept under half the moments of the state that it repeats, so it may be another magnetic state's.", "r2SCAN": -10.3, "PBEsol": -10.0, "r2SCAN+rVV10": -9.9}, {"member": "N", "note": "On the face the guest has paired with one of the host's N atoms at 1.10 Å, as in a molecule, so the change in the relaxed work includes that reaction.", "r2SCAN": -4.6, "PBEsol": -4.4, "r2SCAN+rVV10": -4.3}, {"member": "O", "r2SCAN": -6.4, "PBEsol": -6.9, "r2SCAN+rVV10": -5.8}, {"member": "F", "r2SCAN": -6.2, "PBEsol": -6.8, "r2SCAN+rVV10": -5.8}, {"member": "Fe", "note": "HSE06 gave no result with the guests. Our computing time ended before its runs did. On the face the guest has taken the site of one of the host's Ga atoms, and pushed that out, so the change in the relaxed work includes that exchange.", "r2SCAN": -17.7, "PBEsol": -16.2, "r2SCAN+rVV10": -16.9}, {"member": "Ni", "r2SCAN": -11.9, "PBEsol": -10.9, "r2SCAN+rVV10": -11.2}, {"member": "Cu", "note": "From either of two starts, a single point for PBEsol's value kept under half the moments of the state that it repeats, so it may be another magnetic state's.", "r2SCAN": -17.3, "PBEsol": -16.2, "r2SCAN+rVV10": -16.5}], "agreement": {"margin": 1.0, "all methods": {"on_each_member's_sign": {"agree": 8, "disagree": 0}, "on_each_pair's_order": {"agree": 25, "disagree": 0, "too_close_to_tell": 3}}, "PBEsol against r2SCAN": {"on_each_member's_sign": {"agree": 8, "disagree": 0}, "on_each_pair's_order": {"agree": 25, "disagree": 0, "too_close_to_tell": 3}, "mean_difference": 0.338, "mean_absolute_difference_as_percent_of_the_mean_size": 6.3, "mean_absolute_difference_in_changes_between_members_as_percent_of_their_mean_size": 15.7}, "r2SCAN+rVV10 against r2SCAN": {"on_each_member's_sign": {"agree": 8, "disagree": 0}, "on_each_pair's_order": {"agree": 26, "disagree": 0, "too_close_to_tell": 2}, "mean_difference": 0.55, "mean_absolute_difference_as_percent_of_the_mean_size": 5.0, "mean_absolute_difference_in_changes_between_members_as_percent_of_their_mean_size": 3.9}}}]}